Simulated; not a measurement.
{"series": "Adsorption of the secondary amines on hydroxylated α-Al₂O₃(0001), with 15.3 bridging OH per nm²", "what_changes": "the alkyl groups", "about": "These values are gathered from the members' own records, and the series may have further members that aren't given here. A pair of members is compared in the methods that have both. The methods disagree on it if two put it in opposite orders, each by more than any stated margin, and it's otherwise too close to tell if one is within that margin. Signs are counted likewise. A percentage is null where the mean size is within the margin. Agreement between methods doesn't show that they're right.", "quantities": [{"quantity": "adsorption energy, in eV", "methods_and_checks": ["Plane-wave PAW DFT, with one adsorbate in a periodic slab's cell. A learned potential proposed the poses, r²SCAN+rVV10 relaxed the best, and the other functionals took its lowest structure, which they relaxed again on metals and left as it was elsewhere, so another form may be lower in them. Each value is for the lowest structure found in which the adsorbate stays whole, counted from the clean slab and the free adsorbate, and is negative for binding. A member that reacted in every start, or in effect in its lowest structure, is missing. Reactions weren't searched for and no barrier was calculated, so a member with no remark on a lower product may be only metastable too. Members can also differ in their cell, as each one's coverage shows, and unlike surfaces in their slab's thickness and in how fully they're ended."], "members": [{"member": "HNMe2", "note": "0.7 per nm²; hydrogen-bonded; its class is unchecked against measurements", "r²SCAN+rVV10": -0.63, "rev-vdW-DF2": -0.6, "RPBE-D3": -0.63, "HSE06-D3": -0.65, "ωB97M-V": -0.62}, {"member": "HNEtMe", "note": "0.7 per nm²; hydrogen-bonded; its class is unchecked against measurements", "r²SCAN+rVV10": -0.7, "rev-vdW-DF2": -0.64, "RPBE-D3": -0.71, "HSE06-D3": -0.72, "ωB97M-V": -0.71}, {"member": "HNEt2", "note": "0.7 per nm²; hydrogen-bonded; its class is unchecked against measurements", "r²SCAN+rVV10": -0.73, "rev-vdW-DF2": -0.66, "RPBE-D3": -0.76, "HSE06-D3": -0.76, "ωB97M-V": -0.76}, {"member": "HNsBu2", "note": "0.7 per nm²; hydrogen-bonded; its class is unchecked against measurements", "r²SCAN+rVV10": -0.93, "rev-vdW-DF2": -0.81, "RPBE-D3": -0.96, "HSE06-D3": -0.98, "ωB97M-V": -1.01}, {"member": "pyrrolidine", "note": "0.7 per nm²; hydrogen-bonded; its class is unchecked against measurements", "r²SCAN+rVV10": -0.69, "rev-vdW-DF2": -0.67, "RPBE-D3": -0.71, "HSE06-D3": -0.75, "ωB97M-V": -0.7}], "agreement": {"margin": 0.05, "all methods": {"on_each_member's_sign": {"agree": 5, "disagree": 0}, "on_each_pair's_order": {"agree": 6, "disagree": 0, "too_close_to_tell": 4}}, "rev-vdW-DF2 against r²SCAN+rVV10": {"on_each_member's_sign": {"agree": 5, "disagree": 0}, "on_each_pair's_order": {"agree": 6, "disagree": 0, "too_close_to_tell": 4}, "mean_difference": 0.06, "mean_absolute_difference_as_percent_of_the_mean_size": 8.2, "mean_absolute_difference_in_changes_between_members_as_percent_of_their_mean_size": 37.5}, "RPBE-D3 against r²SCAN+rVV10": {"on_each_member's_sign": {"agree": 5, "disagree": 0}, "on_each_pair's_order": {"agree": 7, "disagree": 0, "too_close_to_tell": 3}, "mean_difference": -0.018, "mean_absolute_difference_as_percent_of_the_mean_size": 2.4, "mean_absolute_difference_in_changes_between_members_as_percent_of_their_mean_size": 12.5}, "HSE06-D3 against r²SCAN+rVV10": {"on_each_member's_sign": {"agree": 5, "disagree": 0}, "on_each_pair's_order": {"agree": 7, "disagree": 0, "too_close_to_tell": 3}, "mean_difference": -0.036, "mean_absolute_difference_as_percent_of_the_mean_size": 4.9, "mean_absolute_difference_in_changes_between_members_as_percent_of_their_mean_size": 17.2}, "ωB97M-V against r²SCAN+rVV10": {"on_each_member's_sign": {"agree": 5, "disagree": 0}, "on_each_pair's_order": {"agree": 7, "disagree": 0, "too_close_to_tell": 3}, "mean_difference": -0.024, "mean_absolute_difference_as_percent_of_the_mean_size": 3.8, "mean_absolute_difference_in_changes_between_members_as_percent_of_their_mean_size": 31.2}}}]}